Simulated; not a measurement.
{"property": "how strain changes a point defect's energies", "host": "orthorhombic Si2N2O", "formula": "Si2N2O", "defect": "Sb on a site of Si", "symbol": "Sb_Si", "method": "Plane-wave PAW DFT, in a supercell of 160 sites with one k-point away from Γ, Gaussian smearing of 0.01 eV and no symmetry, at 0 K and without vibrations, dispersion or spin–orbit coupling. Each charge starts from its own lowest site, structure and spin, which a search of many sites, rebonded shapes and random moves had found in r²SCAN and HSE06, without strain. HSE06 relaxed the atoms to 0.005 eV/Å without strain, and to 0.01 at each strain of the series. DD-r²SCAN and r²SCAN each moved the atoms again, without strain. Each method has its own lattice and elastic constants, and its cutoff's middle is 510 eV in HSE06, 570 eV in DD-r²SCAN and 570 eV in r²SCAN. DD-r²SCAN is a dielectric-dependent global hybrid on r²SCAN, whose 31.1% of exact exchange is the inverse of r²SCAN's optical permittivity. Each relaxed cell was searched for lower electronic states, with an open shell's net spin held. A strained one starts from the unstrained structure and magnetic order, so another form may come lower under strain. Dipoles come from the stress less the perfect supercell's, averaged over the defect's own symmetry. Charged formation energies have Kumagai and Oba's correction, with r²SCAN's static permittivity and its slope in the strain. Their dipoles take the band edge's own slope, in place of the program's estimated offset.", "known_error": "Against measurements, and as a share of their mean size, HSE06 missed the volumes of 12 dopants in Si, Ge, GaAs and diamond by 20% on average, the pressure shifts of 16 levels in Si, Ge, GaAs and InP by 19%, and the traceless dipoles of 6 defects in Si and diamond by 26%, with every clear sign right. Most of those levels' shifts are largely the band's own. No other host was checked, and so no oxide or nitride.", "definitions": "Strain and stress are positive in tension. The conventional cell's a lies along x and its b in the plane of x and y, and tensors are listed as xx, yy, zz, yz, xz and xy. The elastic dipole is minus the formation energy's slope in the strain, with the atoms' chemical potentials fixed. The relaxation volume is that energy's slope in the pressure, where 1 Å³ is 6.24 meV/GPa. It's the crystal's change of volume at a fixed number of sites. An atom's listed neighbours are only its nearest, and may leave out bonds that are over about a tenth longer. A charged defect's values depend on where its electrons go, and have the Fermi level tied to the valence band's top unless they name the conduction band. Where a strain splits either edge, dipoles and slopes take its mean, while the series takes the highest valence state and the lowest conduction one. Under biaxial strain the crystal is a film on the named plane with a free face, and under uniaxial stress a bar along the named direction with free sides, both by linear elasticity. The values hold only for the printed form and its copies under the host's symmetry. Any form on an unlike site or along an unlike bond wasn't strained, though it can lie close in energy and have slopes of the other sign.", "notes": ["By the search it can also take the charge -3, at which it wasn't strained.", "All the methods share a supercell and k-point that needn't have the host's symmetry. Where an unpaired electron has nearly equal orbitals to choose from, that can pick one or turn the dipole."], "host_crystal": {"space_group": "Cmc2_1", "a_b_c_Å": {"HSE06": [8.887, 5.506, 4.857], "DD-r²SCAN": [8.832, 5.474, 4.829], "r²SCAN": [8.885, 5.501, 4.856]}, "volume_per_atom_Å3": {"HSE06": 11.88, "DD-r²SCAN": 11.67, "r²SCAN": 11.87}, "bulk_modulus_GPa": {"HSE06": 143, "DD-r²SCAN": 147, "r²SCAN": 134}, "elastic_constants_in_HSE06_GPa": {"C11": 337, "C12": 91, "C13": 59, "C22": 260, "C23": 39, "C33": 337, "C44": 143, "C55": 64, "C66": 80}, "band_gap_eV": {"HSE06": 6.59, "DD-r²SCAN": 8.2, "r²SCAN": 5.63}, "gap_under_pressure_meV_per_GPa": {"HSE06": 57.8, "DD-r²SCAN": 63.2, "r²SCAN": 66.4}, "dipole_to_add_per_unit_charge_for_the_conduction_band_in_HSE06_eV": [11.1, 5.8, 9.1, 0.0, 0.0, 0.0]}, "states": [{"charge": 1, "net_spin_μB": 0, "structure_in_HSE06": {"point_group_within_0.1_Å": "1", "in_words": "One Sb has 1 O at 1.86 Å and 3 N at 1.91 to 1.93 Å, and lies on a site of Si, which in the perfect crystal has 4 neighbours at a mean 1.70 Å. The host's other largest moves are O by 0.35 Å.", "nearest_atoms_Å": ["Sb 0.00 0.00 0.00", "O 1.75 0.51 -0.37", "N -1.12 1.30 -0.84", "N -0.43 -0.20 1.85", "N -0.39 -1.70 -0.82"]}, "Bader_charges_and_volumes_in_HSE06": "Sb +2.75 e and 12.0 Å³; the perfect host's N -2.39 e and 17.4 Å³; the perfect host's O -1.69 e and 17.7 Å³; the perfect host's Si +3.24 e and 3.0 Å³", "elastic_dipole_eV": {"HSE06": [6.5, 6.1, 6.4, -1.3, -0.8, 0.1], "DD-r²SCAN": [6.0, 5.8, 6.4, -1.4, -0.9, 0.1], "r²SCAN": [5.6, 4.8, 5.9, -1.3, -0.9, 0.1]}, "relaxation_volume_Å3": {"HSE06": 7.1, "DD-r²SCAN": 6.6, "r²SCAN": 6.4}, "relaxation_volume_with_the_Fermi_level_at_the_conduction_band_Å3": {"HSE06": 16.3, "DD-r²SCAN": 16.7, "r²SCAN": 17.0}, "slopes_of_the_formation_energy": {"meV_per_%_of_biaxial_strain": {"(0 0 1)": {"HSE06": -108, "DD-r²SCAN": -101, "r²SCAN": -90}}, "meV_per_%_of_strain_under_uniaxial_stress": {"[1 0 0]": {"HSE06": -36, "DD-r²SCAN": -33, "r²SCAN": -34}}}}, {"charge": 0, "net_spin_μB": 1, "structure_in_HSE06": {"point_group_within_0.04_Å": "1", "in_words": "One Sb has 1 O at 1.98 Å and 3 N at 1.99 to 2.02 Å, and lies 0.34 Å from a site of Si, which in the perfect crystal has 4 neighbours at a mean 1.70 Å. The host's other largest moves are O by 0.75 Å, N by 0.33 Å and N by 0.32 Å. The largest moments, in μB, are 0.38 on Sb, 0.20 on O and 0.20 on N.", "nearest_atoms_Å": ["Sb 0.00 0.00 0.00", "O 1.69 0.30 -0.98", "N -1.33 1.16 -0.92", "N -0.88 -0.41 1.78", "N -0.58 -1.73 -0.87", "N 4.12 1.07 -0.87"]}, "Bader_charges_and_volumes_in_HSE06": "Sb +2.24 e and 16.3 Å³", "elastic_dipole_eV": {"HSE06": [14.8, 7.1, 9.4, -2.6, -6.3, -1.1], "DD-r²SCAN": [14.9, 6.9, 9.3, -2.7, -6.9, -1.5], "r²SCAN": [14.5, 6.5, 9.3, -2.5, -6.4, -1.1]}, "relaxation_volume_Å3": {"HSE06": 11.0, "DD-r²SCAN": 10.6, "r²SCAN": 11.4}, "slopes_of_the_formation_energy": {"meV_per_%_of_biaxial_strain": {"(0 0 1)": {"HSE06": -192, "DD-r²SCAN": -193, "r²SCAN": -187}}, "meV_per_%_of_strain_under_uniaxial_stress": {"[1 0 0]": {"HSE06": -112, "DD-r²SCAN": -115, "r²SCAN": -114}}}}, {"charge": -1, "net_spin_μB": 0, "structure_in_HSE06": {"point_group_within_0.1_Å": "1", "in_words": "One Sb has 3 N at 2.06 to 2.15 Å and 1 O at 2.08 Å, and lies 0.57 Å from a site of Si, which in the perfect crystal has 4 neighbours at a mean 1.70 Å. One O lies between the sites, with 1 Si at 1.62 Å and 1 Sb at 2.08 Å. A site of O, which in the perfect crystal has 2 neighbours at a mean 1.62 Å, is empty, with 1 Sb at 1.24 Å and 1 Si at 1.80 Å from its middle. The host's other largest moves are N by 0.43 Å and N by 0.32 Å.", "nearest_atoms_Å": ["O 0.69 -0.05 -0.72", "Sb -0.92 0.04 0.58", "Si 2.00 -0.30 0.18", "N -2.42 1.03 -0.42", "N -2.07 -0.57 2.26", "N -1.60 -1.79 -0.34", "N 3.04 0.95 -0.39"]}, "Bader_charges_and_volumes_in_HSE06": "Sb +1.84 e and 19.4 Å³; O -1.56 e and 15.4 Å³", "elastic_dipole_eV": {"HSE06": [21.5, 9.2, 12.7, -4.3, -8.5, -3.9], "DD-r²SCAN": [22.5, 9.5, 12.9, -4.4, -9.1, -4.5], "r²SCAN": [22.0, 9.6, 13.1, -4.2, -8.6, -4.3]}, "relaxation_volume_Å3": {"HSE06": 15.1, "DD-r²SCAN": 15.2, "r²SCAN": 16.8}, "relaxation_volume_with_the_Fermi_level_at_the_conduction_band_Å3": {"HSE06": 5.8, "DD-r²SCAN": 5.1, "r²SCAN": 6.1}, "slopes_of_the_formation_energy": {"meV_per_%_of_biaxial_strain": {"(0 0 1)": {"HSE06": -270, "DD-r²SCAN": -286, "r²SCAN": -285}}, "meV_per_%_of_strain_under_uniaxial_stress": {"[1 0 0]": {"HSE06": -167, "DD-r²SCAN": -177, "r²SCAN": -175}}}}], "levels": [{"transition": "(+1/0)", "above_the_valence_band_eV": {"HSE06": 3.16, "DD-r²SCAN": 4.11, "r²SCAN": 2.39}, "growth_of_its_distance_from_the_valence_band_meV_per_GPa": {"HSE06": 25, "DD-r²SCAN": 25, "r²SCAN": 31}, "growth_of_its_distance_from_the_conduction_band_meV_per_GPa": {"HSE06": 33, "DD-r²SCAN": 38, "r²SCAN": 36}}, {"transition": "(0/-1)", "above_the_valence_band_eV": {"HSE06": 3.27, "DD-r²SCAN": 4.31, "r²SCAN": 2.64}, "growth_of_its_distance_from_the_valence_band_meV_per_GPa": {"HSE06": 25, "DD-r²SCAN": 29, "r²SCAN": 34}, "growth_of_its_distance_from_the_conduction_band_meV_per_GPa": {"HSE06": 33, "DD-r²SCAN": 35, "r²SCAN": 33}}], "agreement_of_the_methods": "Each of the defect's volumes and slopes has 3 methods. Of the 15 that aren't close to zero, they agree on every sign, and their range is a median 7% of the largest size. They agree on the order of the charges' volumes.", "series_in_HSE06": {"hydrostatic_pressure": {"volume_change_%": [-1.5, 0.0, 1.5], "pressure_GPa": [2.08, 0.0, -2.21], "band_gap_eV": [6.716, 6.587, 6.467], "charge_+1": {"change_in_formation_energy_meV": [82, 0, -108], "the_same_at_the_conduction_band_meV": [211, 0, -228], "mean_distance_from_Sb_to_its_1_nearest_O_Å": [1.858, 1.859, 1.861]}, "charge_0": {"change_in_formation_energy_meV": [140, 0, -151], "mean_distance_from_Sb_to_its_1_nearest_O_Å": [1.977, 1.978, 1.979]}, "charge_-1": {"change_in_formation_energy_meV": [205, 0, -201], "mean_distance_from_Sb_to_its_3_nearest_N_Å": [2.106, 2.113, 2.12]}, "(+1/0)_above_the_valence_band_eV": [3.222, 3.163, 3.12], "(0/-1)_above_the_valence_band_eV": [3.334, 3.269, 3.219]}, "biaxial_strain_on_(0 0 1)": {"strain_%": [-2.0, -1.0, 0.0, 1.0, 2.0], "stress_GPa": [-6.86, -3.59, 0.0, 3.87, 7.85], "volume_change_per_unit_strain": 1.71, "band_gap_eV": [6.892, 6.735, 6.587, 6.447, 6.306], "rise_of_the_valence_top_beyond_its_mean_slope_meV": [-27, -7, 0, -6, -22], "charge_+1": {"change_in_formation_energy_meV": [110, 80, 0, -134, -310], "the_same_at_the_conduction_band_meV": [414, 228, 0, -274, -592], "mean_distance_from_Sb_to_its_1_nearest_O_Å": [1.855, 1.857, 1.859, 1.863, 1.866]}, "charge_0": {"change_in_formation_energy_meV": [336, 178, 0, -201, -427], "mean_distance_from_Sb_to_its_1_nearest_O_Å": [1.972, 1.975, 1.978, 1.983, 1.989]}, "charge_-1": {"change_in_formation_energy_meV": [561, 276, 0, -268, -541], "mean_distance_from_Sb_to_its_3_nearest_N_Å": [2.098, 2.104, 2.113, 2.122, 2.132]}, "(+1/0)_above_the_valence_band_eV": [3.389, 3.261, 3.163, 3.095, 3.046], "(0/-1)_above_the_valence_band_eV": [3.494, 3.367, 3.269, 3.202, 3.155]}, "uniaxial_stress_along_[1 0 0]": {"strain_%": [-1.0, 0.0, 1.0], "stress_GPa": [-2.97, 0.0, 3.0], "volume_change_per_unit_strain": 0.53, "band_gap_eV": [6.659, 6.587, 6.501], "charge_+1": {"change_in_formation_energy_meV": [32, 0, -39], "the_same_at_the_conduction_band_meV": [104, 0, -126], "mean_distance_from_Sb_to_its_1_nearest_O_Å": [1.857, 1.859, 1.862]}, "charge_0": {"change_in_formation_energy_meV": [107, 0, -116], "mean_distance_from_Sb_to_its_1_nearest_O_Å": [1.973, 1.978, 1.983]}, "charge_-1": {"change_in_formation_energy_meV": [162, 0, -172], "mean_distance_from_Sb_to_its_3_nearest_N_Å": [2.11, 2.113, 2.115]}, "(+1/0)_above_the_valence_band_eV": [3.238, 3.163, 3.087], "(0/-1)_above_the_valence_band_eV": [3.324, 3.269, 3.212]}}, "run_times": ["HSE06 relaxation and search for lower states of the perfect supercell, in the DFT code (160 atoms): 24 s on one H200.", "HSE06 relaxation and search for lower states, in the DFT code, 3 runs (160 atoms): 27 to 36 s each on one H100.", "HSE06 relaxations and searches for lower states under strain of the perfect supercell, in the DFT code, 3 runs (160 atoms): 44 to 80 s each on one H200.", "HSE06 relaxations and searches for lower states under strain, in the DFT code, 3 runs (160 atoms): 142 to 157 s each on one H100.", "DD-r²SCAN relaxation and search for lower states of the perfect supercell, in the DFT code (160 atoms): 47 s on one H200.", "DD-r²SCAN relaxation and search for lower states, in the DFT code, 3 runs (160 atoms): 35 to 48 s each on one H100.", "r²SCAN relaxation and search for lower states of the perfect supercell, in the DFT code (160 atoms): 101 s on 8 vCPUs (AMD EPYC).", "r²SCAN relaxation and search for lower states, in the DFT code, 3 runs (160 atoms): 76 to 289 s each on 8 vCPUs (AMD EPYC, Intel Xeon)."]}